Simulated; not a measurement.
{"formula": "Gd5O4(TeO3)2Cl3", "space_group": "C2/m", "property": "effective masses", "method": {"name": "r²SCAN without spin–orbit coupling or phonons, as the bare bands' conductivity masses, averaged over each edge's carriers at 300 K", "program": "The DFT code and BoltzTraP2 26.3.1", "known_error": "We have no test on magnets, whose masses depend strongly on the functional."}, "notes": ["A carrier's mass is the harmonic mean over directions.", "The distance to the next band is the least at one k-point, among the states within 0.1 eV of the edge.", "Spin–orbit coupling on its heavy atoms can change the masses markedly.", "The moments are held in their order, which a real crystal may have lost at 300 K. Another order, even of nearly the same energy, can halve or double a heavy mass.", "Values are capped at 50 mₑ. A heavier mass is only rough, and the interpolation's noise can make it far too light.", "The remaining notes are on the crystal's structure and ground state.", "The gap in r²SCAN is typically 20 to 30% too narrow, by our tests.", "r²SCAN can choose the wrong magnetic order, or give one to a crystal that really has none."], "caution": "The crystal's structure or ground state is in some doubt; see the notes after the results.", "values": {"electron_mass_mₑ": 1.6, "electron_masses_by_direction_mₑ": {"along b": 0.62, "at 4° from c": 5.1, "at 4° from the normal to the bc plane": "over 50"}, "electron_density_of_states_mass_mₑ": 3.7, "effective_density_of_conduction_states_at_300_K_per_cm3": 1.8e+20, "distance_to_the_next_conduction_band_of_its_spin_eV": 0.04, "hole_mass_mₑ": 2.4, "hole_masses_by_direction_mₑ": {"along b": 0.81, "at 2° from a": "over 50", "at 2° from the normal to the ab plane": "over 50"}, "hole_density_of_states_mass_mₑ": 5.2, "effective_density_of_valence_states_at_300_K_per_cm3": 3e+20, "distance_to_the_next_valence_band_of_its_spin_eV": 0.1}, "structure": {"cell": {"a": 12.369, "b": 5.574, "c": 10.068, "beta": 89.74}, "sites": [["Gd", "2a", 0, 0, 0], ["Gd", "4i", 0.2897, 0, 0.1023], ["Gd", "4i", 0.4018, 0, 0.7732], ["Te", "4i", 0.0883, 0, 0.6713], ["Cl", "2d", 0, 0.5, 0.5], ["Cl", "4i", 0.1623, 0, 0.3451], ["O", "4i", 0.2322, 0, 0.7132], ["O", "8j", 0.0555, 0.2436, 0.798], ["O", "8j", 0.1448, 0.2535, 0.0573]], "relaxed_in": "r²SCAN", "starting_structure": "a guess, made by putting other elements into another crystal's structure, and relaxing or resizing it with learned potentials"}, "ground_state": {"method": "r²SCAN", "program": "dft", "energy_above_hull_meV_per_atom": 0, "magnetic_order": "antiferromagnetic", "kind_of_order_is_decided_in_this_method": false}, "notes_on_the_results": {"notes": ["Electrons: 0.62 mₑ along b, 5.09 at 4° from c and 52 at 4° from the normal to the bc plane, with a harmonic mean of 1.65. Their density-of-states mass, with all bands and valleys, is 3.72 mₑ. At the edge's own wavevector, the next band of its spin lies 0.12 eV higher. Among the states within 0.1 eV of the edge, that vertical distance falls to about 0.04 eV.", "Holes: 0.81 mₑ along b, 280 at 2° from a and 2700 at 2° from the normal to the ab plane, with a harmonic mean of 2.43. Their density-of-states mass, with all bands and valleys, is 5.18 mₑ. At the edge's own wavevector, the next band of its spin lies 0.13 eV lower. Among the states within 0.1 eV of the edge, that vertical distance falls to about 0.10 eV.", "The magnetic cell is twice as large as the crystal's primitive cell. That folds the bands, so the next band can be the same one, brought from another wavevector.", "The remaining notes are on the crystal's structure and ground state.", "The magnetic order is undecided, since the lowest states are too close to rank with confidence."]}, "run_times": {"this_property": ["r²SCAN single point with band energies, 9 runs (40 atoms, 60 k-points, spin-polarised): from 29 s (bands at 1 k-point) to 12 min (bands at 160 k-points) on 16 vCPUs (Intel Xeon), summing to 45 min.", "BoltzTraP2, band interpolation and Boltzmann transport (40 atoms, 20 bands, 441 irreducible k-points): 5 s on 4 vCPUs (Intel Xeon).", "Together these used 12 vCPU-hours."]}}